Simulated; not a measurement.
{"subject": "Diffusion of the Al vacancy along the coincidence interface of Al-terminated θ-CuAl2(001) with O-terminated α-quartz SiO2(0001)", "series": ["Vacancies, alone or with a guest, diffusing along the coincidence interface of Al-terminated θ-CuAl2(001) with O-terminated α-quartz SiO2(0001), in which the moving element changes", "Diffusion of the Al vacancy along interfaces of CuAl2 (θ phase), in which the liner or cap changes"], "method": "Plane-wave PAW r²SCAN, at a cutoff of 540 eV, with no spin–orbit coupling, zero-point energy, tunnelling or entropy. The periodic cell has 525 sites and one defect, 18.0 Å from its images. Its size is fixed, as are the atoms at its second interface, 12.2 Å away through the CuAl2 and 10.4 Å on the other side. The perfect crystal's cell has 96 sites, and meshes that are about as dense. A learned potential proposed the defect's forms and the hops between them, some of several atoms at once, from 4.5 Å into the CuAl2, where heights are negative, to 1.0 Å beyond the interface. An optimiser of ours then relaxed on r²SCAN's forces the forms that might be lowest, and the forms and saddles of the lowest routes, aiming at 0.03 eV/Å, on 2 k-points and with a Gaussian smearing of 0.25 eV. Those runs had no spin. For some lesser hop it found only a path that stays under the route's top, and no saddle. Hops in which atoms pass from site to site in a ring round the cell, or that take an antisite about half its width from the rest of the defect, were left out. Each relaxed hop was traced from end to end, in steps that move no atom by more than about 1 Å, so a short one may have no points but its ends and its top. No frequencies were calculated. Each energy is a single point on 9 k-points, with a search for lower electronic states, extrapolated from a smearing of 0.15 eV. There the program solves a few k-points and interpolates to the rest, and the search's trials take a coarser mesh. The other methods are such single points on r²SCAN's deciding structures, on 9 k-points, scaled to their own volume of CuAl2: PBEsol (510 eV, lengths × 1.0011) and RPBE (510 eV, lengths × 1.0199). Lengths, charges and moments are r²SCAN's. A route is a chain of hops that carries the defect on without end, at least partly along the named direction, and its migration barrier is its highest point over that defect's lowest form. Either element could hop into the vacancy, making antisites near it (up to three in the search's starts), so the defect is any such group that lacks one Al atom, and it travels whole. Routes that need a second vacancy are left out. The clean interface has the crystal's composition, and a strongly bound defect may mean that a real one doesn't. Each migration barrier counts from the lowest state in its own cell, so where the interface binds the mover it can have a higher one than the crystal and still carry more.", "known_errors": "In random cases without a gap, a second search, twice as hard and on another potential, changed the easiest direction's value by 0.03 eV on average (2% of the mean value), and by over 0.1 eV in 4 of 32, and the other direction's by 0.02 eV on average (1% of the mean value), and by over 0.1 eV in 3 of 32. In tests, mostly of metals' grain boundaries, a new search in a cell of about twice the area changed the easiest direction's value by 0.15 eV on average (8% of the mean value), and by over 0.1 eV in 7 of 12, and the other direction's by 0.13 eV on average (6% of the mean value), and by over 0.1 eV in 3 of 11. One ordered boundary or interface at 0 K isn't a real one, which is more disordered and has many routes. ", "lab_check": "This sort missed its lab check, of activation energies along wires' interfaces. Differences between liners or caps were off by 0.39 eV, or 128% of their measured size. Real liners and caps are often amorphous, and ours are crystals.", "clean_interface": {"method": "r²SCAN", "surface_cells_of_wire_and_partner": [3, 5], "angle_between_their_shortest_lattice_vectors_deg": 15.0, "wire_strain_percent": 0, "partner_principal_strains_percent": [3.5, -0.4], "wire_thickness_A": 12.2, "partner_thickness_A": 10.4, "wire_atoms_in_a_full_layer": 18, "wire_atoms_added_at_the_interface": 0, "wires_outer_layers": [{"atoms": 18, "spacing_from_the_partners_first_layer_A": 1.9}], "pairs_across_the_interface": {"Al-O": {"shortest_A": 1.76, "within_2.24_A": {"pairs_per_nm2": 16.7, "mean_A": 1.89}}, "Al-Si": {"shortest_A": 2.87}, "Cu-O": {"shortest_A": 3.07}, "Cu-Si": {"shortest_A": 4.09}}, "work_of_parting_one_layer_within_the_wire_J_m2": 2.42, "partner": "Every layer of it has distorted, by 0.38 to 1.07 Å.", "found_by": "learned potentials' searches over translations and the number of the wire's formula units, with the lowest forms relaxed in r²SCAN. The orientation and termination were chosen, and the interface was kept sharp."}, "doubts": ["This cell has three times the area of our usual one for this interface, in which a defect can join its own image, so other movers' values in that one aren't strictly comparable."], "in_the_perfect_crystal": [{"defect": "the Al vacancy", "searched": {"PET-MAD": {"starts": 163, "forms": 129, "paths": 31}, "r²SCAN": {"forms": 8, "paths": 2}}, "forms": [{"form": "A", "emptiest_Al_site_before_it_was_emptied": {"neighbours_A": {"Cu": [2.56, 2.56, 2.56, 2.56], "Al": [2.7, 2.85, 2.85, 3.07, 3.07, 3.07, 3.07, 3.19, 3.19, 3.19, 3.19]}, "next_atom_beyond_those_A": 4.24, "Voronoi_volume_A3": 15.6}, "nearest_atom_to_that_site_now_A": 2.59, "over_the_lowest_form_eV": {"r²SCAN": 0.0}}, {"form": "B", "antisites": ["Cu on Al, 2.6 Å from the empty site"], "element_of_the_empty_site": "Cu", "emptiest_Cu_site_before_it_was_emptied": {"neighbours_A": {"Cu": [2.4, 2.4], "Al": [2.56, 2.56, 2.56, 2.56, 2.56, 2.56, 2.56, 2.56]}, "next_atom_beyond_those_A": 4.24, "Voronoi_volume_A3": 12.1}, "nearest_atom_to_that_site_now_A": 2.32, "over_the_lowest_form_eV": {"r²SCAN": 0.28}}, {"form": "C", "antisites": ["Cu on Al, 4.2 Å from the empty site"], "element_of_the_empty_site": "Cu", "emptiest_Cu_site_before_it_was_emptied": {"neighbours_A": {"Cu": [2.4, 2.4], "Al": [2.56, 2.56, 2.56, 2.56, 2.56, 2.56, 2.56, 2.56]}, "next_atom_beyond_those_A": 4.24, "Voronoi_volume_A3": 12.1}, "nearest_atom_to_that_site_now_A": 2.32, "over_the_lowest_form_eV": {"r²SCAN": 0.32}}, {"form": "D", "antisites": ["Cu on Al, 4.2 Å from the empty site"], "element_of_the_empty_site": "Cu", "emptiest_Cu_site_before_it_was_emptied": {"neighbours_A": {"Cu": [2.4, 2.4], "Al": [2.56, 2.56, 2.56, 2.56, 2.56, 2.56, 2.56, 2.56]}, "next_atom_beyond_those_A": 4.24, "Voronoi_volume_A3": 12.1}, "nearest_atom_to_that_site_now_A": 2.34, "over_the_lowest_form_eV": {"r²SCAN": 0.35}}, {"form": "E", "antisites": ["Al on Cu, 2.6 Å from the empty site", "Cu on Al, 3.2 Å from the empty site"], "element_of_the_empty_site": "Al", "emptiest_Al_site_before_it_was_emptied": {"neighbours_A": {"Cu": [2.56, 2.56, 2.56, 2.56], "Al": [2.7, 2.85, 2.85, 3.07, 3.07, 3.07, 3.07, 3.19, 3.19, 3.19, 3.19]}, "next_atom_beyond_those_A": 4.24, "Voronoi_volume_A3": 15.6}, "nearest_atom_to_that_site_now_A": 2.21, "over_the_lowest_form_eV": {"r²SCAN": 0.8}}, {"form": "F", "antisites": ["Al on Cu, 2.6 Å from the empty site", "Cu on Al, 3.2 Å from the empty site"], "element_of_the_empty_site": "Al", "emptiest_Al_site_before_it_was_emptied": {"neighbours_A": {"Cu": [2.56, 2.56, 2.56, 2.56], "Al": [2.7, 2.85, 2.85, 3.07, 3.07, 3.07, 3.07, 3.19, 3.19, 3.19, 3.19]}, "next_atom_beyond_those_A": 4.24, "Voronoi_volume_A3": 15.6}, "nearest_atom_to_that_site_now_A": 2.32, "over_the_lowest_form_eV": {"r²SCAN": 0.86}}, {"form": "G", "antisites": ["Al on Cu, 2.4 Å from the empty site", "Cu on Al, 2.6 Å from the empty site", "Cu on Al, 2.6 Å from the empty site"], "element_of_the_empty_site": "Cu", "emptiest_Cu_site_before_it_was_emptied": {"neighbours_A": {"Cu": [2.4, 2.4], "Al": [2.56, 2.56, 2.56, 2.56, 2.56, 2.56, 2.56, 2.56]}, "next_atom_beyond_those_A": 4.24, "Voronoi_volume_A3": 12.1}, "nearest_atom_to_that_site_now_A": 1.82, "over_the_lowest_form_eV": {"r²SCAN": 0.96}}], "main_hops": [{"hop": 1, "between_forms": ["A", "A"], "atoms_that_move_A": [["Al", 2.63]], "Al_at_the_top": {"neighbours_A": {"Al": [2.8, 2.8, 2.8, 2.8, 2.93, 2.93], "Cu": [3.2, 3.2, 3.2, 3.21, 3.21, 3.21, 3.21, 3.22]}, "next_atom_beyond_those_A": 3.71, "Voronoi_volume_A3": 19.8, "Bader_charge_e": 0.48}, "top_over_its_two_ends_eV": {"r²SCAN": [0.51, 0.51]}, "top_over_the_lowest_form_eV": {"r²SCAN": 0.51}}, {"hop": 2, "between_forms": ["A", "A"], "atoms_that_move_A": [["Al", 2.64]], "Al_at_the_top": {"neighbours_A": {"Cu": [2.33, 2.33]}, "next_atom_beyond_those_A": 2.78, "Voronoi_volume_A3": 19.0, "Bader_charge_e": 1.23}, "top_over_its_two_ends_eV": {"r²SCAN": [0.56, 0.56]}, "top_over_the_lowest_form_eV": {"r²SCAN": 0.56}}], "lowest_route_in_any_direction": {"hops_in_a_repeat": 2, "repeat_A": 4.87, "highest_hop": 2, "migration_barrier_eV": {"r²SCAN": 0.56, "PBEsol": 0.52, "RPBE": 0.51}}}], "at_the_interface": [{"defect": "the Al vacancy", "searched": {"PET-MAD": {"starts": 807, "paths": 762}, "r²SCAN": {"paths": 14, "further_tops_looked_at": 7}}, "main_hops": [{"hop": 1, "between_forms": ["I", "A"], "atoms_that_move_A": [["Al", 1.53], ["Al", 1.51], ["Al", 1.46]], "Al_at_the_top": {"height_A": -0.87, "neighbours_A": {"O": [1.84]}, "next_atom_beyond_those_A": 2.5, "Voronoi_volume_A3": 16.2}, "top_over_its_two_ends_eV": {"r²SCAN": [0.98, 1.34]}, "top_over_the_lowest_form_eV": {"r²SCAN": 1.34}}, {"hop": 2, "between_forms": ["K", "N"], "atoms_that_move_A": [["Al", 1.31], ["O", 1.2], ["O", 1.08], ["O", 0.94]], "Al_at_the_top": {"height_A": -1.22, "neighbours_A": {"O": [1.97, 2.34], "Cu": [2.4, 2.64]}, "next_atom_beyond_those_A": 2.73, "Voronoi_volume_A3": 16.7}, "top_over_its_two_ends_eV": {"r²SCAN": [0.6, 0.14]}, "top_over_the_lowest_form_eV": {"r²SCAN": 1.37}}, {"hop": 3, "between_forms": ["J", "M"], "atoms_that_move_A": [["Al", 1.86], ["Al", 1.28]], "Al_at_the_top": {"height_A": -0.76, "neighbours_A": {"O": [1.71]}, "next_atom_beyond_those_A": 2.29, "Voronoi_volume_A3": 17.5}, "top_over_its_two_ends_eV": {"r²SCAN": [0.72, 0.47]}, "top_over_the_lowest_form_eV": {"r²SCAN": 1.48}}, {"hop": 4, "between_forms": ["B", "L"], "atoms_that_move_A": [["Al", 2.65], ["Al", 1.8], ["O", 0.87], ["O", 0.81]], "Al_at_the_top": {"height_A": -1.15, "neighbours_A": {"O": [1.72]}, "next_atom_beyond_those_A": 2.28, "Voronoi_volume_A3": 17.6}, "top_over_its_two_ends_eV": {"r²SCAN": [1.51, 0.73]}, "top_over_the_lowest_form_eV": {"r²SCAN": 1.53}}], "lowest_route_along_[010]": {"hops_in_a_repeat": 12, "repeat_A": {"[010]": 6.0, "[-100]": 12.0}, "highest_hop": 4, "migration_barrier_eV": {"r²SCAN": 1.53, "PBEsol": 1.37, "RPBE": 1.19}}, "lowest_route_along_[-100]": {"hops_in_a_repeat": 12, "repeat_A": {"[010]": 6.0, "[-100]": 12.0}, "highest_hop": 4, "migration_barrier_eV": {"r²SCAN": 1.53, "PBEsol": 1.37, "RPBE": 1.19}}}], "no_result": "These searches give no migration barrier along the interface, since its energies there include the clean cell's own gain.", "run_times": ["search for forms and paths on the learned potential PET-MAD (524 atoms): 31,164 s on 60 vCPUs (Intel Xeon).", "r²SCAN relaxations of forms, paths and saddles in the DFT code, 52 runs (524 atoms): 729 to 5,815 s each on 32 vCPUs (AMD EPYC, AMD EPYC 9755, Intel Xeon, Intel Xeon 6975P-C, Intel Xeon Platinum 8488C).", "search for forms and paths on the learned potential PET-MAD, 11 runs (524 atoms): 668 to 5,290 s each on 32 vCPUs (AMD EPYC, Intel Xeon).", "r²SCAN single point, with a search for lower electronic states, in the DFT code, 19 runs (524 to 525 atoms): 96 to 115 s each on one H100.", "PBEsol stresses of the perfect crystal, for its lattice, in the DFT code (6 atoms): 51 s on 16 vCPUs (AMD EPYC).", "PBEsol single point, with a search for lower electronic states, in the DFT code, 5 runs (524 to 525 atoms): 48 to 55 s each on one H100.", "RPBE stresses of the perfect crystal, for its lattice, in the DFT code (6 atoms): 49 s on 16 vCPUs (AMD EPYC).", "RPBE single point, with a search for lower electronic states, in the DFT code, 5 runs (524 to 525 atoms): 51 to 62 s each on one H100.", "search for forms and paths on the learned potential PET-MAD, 3 runs (95 atoms): 2 to 1,083 s each on 8 vCPUs (AMD EPYC, Intel Xeon).", "r²SCAN relaxations of forms, paths and saddles in the DFT code, 7 runs (95 atoms): 150 to 426 s each on 8 vCPUs (AMD EPYC, Intel Xeon).", "r²SCAN single point, with a search for lower electronic states, in the DFT code, 10 runs (95 to 96 atoms): 313 to 647 s each on 8 vCPUs (AMD EPYC, Intel Xeon).", "PBEsol single point, with a search for lower electronic states, in the DFT code, 4 runs (95 to 96 atoms): 237 to 347 s each on 8 vCPUs (AMD EPYC, Intel Xeon).", "RPBE single point, with a search for lower electronic states, in the DFT code, 4 runs (95 to 96 atoms): 181 to 378 s each on 8 vCPUs (AMD EPYC, Intel Xeon)."]}